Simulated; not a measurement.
{"formula": "LaNiPdGa2", "space_group": "P4/nmm", "property": "Bader charges", "method": {"name": "r²SCAN, with Bader's analysis of the density", "program": "our DFT code", "known_error": "In our tests on over 100 crystals, our DFT code's and VASP's mean charges of an element differed by 0.01 e in the median, and by about 0.3 e at most, in perchlorates, where our DFT code's match a calculation with all the electrons."}, "notes": ["Sites are numbered by element in the order of the structure's list, and are given only where an element's atoms differ by 0.05 e or more.", "A Bader charge is not an oxidation state: in a salt it's usually smaller, and in an alloy it also counts how the atoms share the space.", "Our own script averages the atoms' charges, and gives any maximum of the density on a bond between two like atoms of a non-metal or metalloid to those atoms.", "Electrons between the atoms, as in an electride, count as an atom's unless the density has a maximum there."], "values": {"mean_charges_e": {"La": 1.54, "Ni": -0.74, "Pd": -0.72, "Ga": -0.04}, "charges_of_unlike_sites_e": {"Ga1": -0.14, "Ga2": 0.06}, "mean_basin_volumes_Å3": {"La": 21.4, "Ni": 16.9, "Pd": 20.3, "Ga": 16.5}}, "structure": {"origin_choice": 2, "cell": {"a": 4.267, "c": 10.058}, "sites": [["La", "2c", 0.25, 0.25, 0.2604], ["Ni", "2c", 0.25, 0.25, 0.6235], ["Pd", "2a", 0.75, 0.25, 0], ["Ga", "2b", 0.75, 0.25, 0.5], ["Ga", "2c", 0.25, 0.25, 0.8616]], "relaxed_in": "r²SCAN", "starting_structure": "a guess, made by putting other elements into another crystal's structure, and relaxing or resizing it with learned potentials"}, "ground_state": {"method": "r²SCAN", "program": "our DFT code", "energy_above_hull_meV_per_atom": 4, "magnetic_order": "none"}, "run_times": {"this_property": ["Our DFT code, r²SCAN single point with Bader charges (10 atoms, 486 k-points): 34 s on 4 vCPUs (AMD EPYC)."]}}